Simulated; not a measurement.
{"property": "local vibrational modes of a defect", "host": "monoclinic ZrO₂", "formula": "ZrO2", "defect": "C on a site of O paired with Si on a site of Zr", "symbol": "C_O–Si_Zr", "charge": "+4", "space_group_of_the_host": "P2_1/c", "series": ["Local modes of C on a site of O paired with another defect, in monoclinic ZrO₂", "Local modes of C_O–Si_Zr in monoclinic ZrO₂, by charge", "Local modes of C_O–Si_Zr(+4) across hosts"], "method": "Every value is calculated by DFT, and not measured, in the plane-wave PAW program VASP 6.6.1, and is in the meta-GGA r²SCAN unless it's under another method's name. The cell has 72 sites, on the lattice of r²SCAN in our DFT code, with one mean-value k-point, a cutoff of 500 eV and the PAW files C_GW_new, O_GW_new, Si and Zr_sv_GW. Its charge has a uniform background, and its forces no correction for that. Each run began with a rough one in PBEsol, from neutral atoms, whose mismatch in charge can set off a BRMIX warning there. The form and spin that it starts from were the lowest at this charge in HSE06, in a search of many sites, shapes and spins in our DFT code, on an earlier build, in which this charge is stable for some Fermi levels. That leaves out states whose carrier spreads into the host's bands. Such a search misses a lower form in about 4% of cases. r²SCAN relaxed that start, and moved each light atom (C#2 and Si#1) by ±0.02 Å along three axes. The other force constants began as the perfect supercell's in r²SCAN, with guessed springs for new bonds. Those that a local mode needs were then calculated, by further moves along it, until at least 95% of it lay along calculated moves. That analysis is by our own code. To compare methods, the screened hybrid HSE06 and the GGAs PBEsol and RPBE were each set to relax the defect in that cell, and to move it there along the highest of those modes, up to three (only the highest of a degenerate set), allowing for a small change in their shape. All keep that one lattice. Each method's own would change its values. There is no dispersion term, spin–orbit coupling, temperature or zero-point expansion of the lattice.", "lab_check": "For modes of heavier atoms, r²SCAN passed a check against 45 measured lines in semiconductors, with none in an oxide. It found no mode for one. Its harmonic values of the rest were 2.0% off on average and 9% at worst, and its changes between defects in one host were 8% off, with the right sign in 269 of the 270 that were over 3%. HSE06 was about 2% off, and PBEsol and RPBE 3 to 4% too low. Over both H and heavier atoms, 45 isotope shifts were 4.6% off. Most of the measured lines were read in abstracts, reviews and tables, and no mode in a gap of the host's bands was among them.", "known_error": "In 95 defects in oxides, nitrides and other crystals with wide gaps, a cell of about twice this size changed local modes by 0.5% on average and 2.6% at most, but for one that relaxed otherwise. A 2×2×2 k-mesh changed those of about 120 defects by 0.2% on average and 3% at most. Harder PAW files at 950 eV changed 115 defects' modes by 0.5% on average and 7% at most. Moving every atom changed three defects' by at most 0.2%. A mode near a band's edge can count as local in one cell and not in another, and one can be missed if it's weakly localised, above all in a gap, or if it lies mostly on a displaced neighbour. Under 1,000 cm⁻¹ HSE06's values, which come from its forces, are now and then rough. ", "definitions": "A local mode here lies outside the perfect crystal's phonon bands (over 1% above their top, or in a gap and 2.5% clear of them), and has at least 30% of its kinetic energy on the light atoms and their neighbours. The defect's other atoms may have modes of their own, which are given apart, and only where they were calculated and lie over 2% above the bands. The point group is that of the atoms within about 3 Å of the defect, to 0.05 Å. Modes that it makes degenerate are given as one, at their mean, since the cell's shape and its k-points can split them, and can lower the point group too. Wavenumbers are harmonic unless they're called anharmonic, and are for each element's commonest isotope. Whether a mode shows in infrared absorption or Raman scattering isn't calculated. A light atom's force constants and own wavenumbers are with every other atom held, along its three principal axes, and aren't lines of a spectrum. Its quartiles are those of the wavenumbers among which its kinetic energy along that axis is shared once all atoms move. Inside the host's bands these are rough, since they rest mostly on the perfect crystal's force constants, and are no sharp lines. A small v is a vacancy.", "structure_in_r²SCAN": {"shape": "One Si lies 0.89 Å from a 7-fold site of Zr, with 4 O at 1.70 to 1.81 Å and 1 C at 1.86 Å. One C lies between the sites, with 2 O at 1.26 to 1.30 Å and 1 Si at 1.86 Å. A 3-fold site of O is empty, 2.79 Å from the Si and 2.03 Å from the C. Those two atoms are 1.86 Å apart.", "point_group": "C1", "atoms_Å": {"Si#1": "0.000 0.000 0.000", "C#2": "1.606 -0.836 0.404", "O#3": "2.201 -1.509 -0.473", "O#4": "1.893 -0.979 1.661", "O#5": "0.060 1.233 -1.166", "O#6": "-0.780 -1.159 1.045", "O#7": "-0.227 1.253 1.240", "O#8": "-0.312 -1.124 -1.381"}, "largest_force_left_eV/Å": 0.005}, "electrons_in_r²SCAN": {"net_spin_μB": 0, "least_gap_within_one_spin_at_the_k_point_eV": 3.44, "energies_of_other_net_spins_above_it_unrelaxed_eV": {"2 μB": 3.34}}, "top_of_the_host's_phonon_bands_in_r²SCAN": "806 cm⁻¹, from the force constants of a perfect cell of 144 sites. Those lack the long-range field of the longest longitudinal optical waves, which may lie higher, or in a gap. Without that field a gap among the optical bands can also close, and a mode in it then isn't listed.", "local_modes": [{"r²SCAN_wavenumber_cm⁻¹": 1524, "degeneracy": 1, "lies": "89% above the host's phonon bands", "motion": "It mainly stretches O#3–C#2.", "shares_of_its_kinetic_energy": {"C#2": 0.63, "O#3": 0.36}, "moves_for_a_longest_of_1": {"Si#1": "0.06 -0.03 0.03", "C#2": "-0.60 0.59 0.54", "O#3": "0.35 -0.37 -0.42"}, "changes_of_bonds_with_those_moves": {"C#2–O#3": 1.63, "C#2–O#4": -0.3, "Si#1–C#2": -0.74}, "isotopes_in_r²SCAN": [{"change": "¹³C in place of ¹²C at C#2", "wavenumber_cm⁻¹": 1487, "shift_cm⁻¹": -37.0}, {"change": "¹⁸O in place of ¹⁶O at O#3", "wavenumber_cm⁻¹": 1493, "shift_cm⁻¹": -30.4}], "by_method_cm⁻¹": {"r²SCAN": 1524, "HSE06": 1575, "PBEsol": 1498, "RPBE": 1499}, "methods'_range_as_%_of_their_mean": 5.1}, {"r²SCAN_wavenumber_cm⁻¹": 1360, "degeneracy": 1, "lies": "69% above the host's phonon bands", "motion": "It mainly stretches O#4–C#2.", "shares_of_its_kinetic_energy": {"C#2": 0.67, "O#4": 0.31}, "moves_for_a_longest_of_1": {"Si#1": "0.09 -0.04 0.01", "C#2": "-0.44 0.24 -0.86", "O#3": "0.06 -0.04 0.05", "O#4": "0.19 -0.10 0.55"}, "changes_of_bonds_with_those_moves": {"C#2–O#3": -0.25, "C#2–O#4": 1.55, "Si#1–C#2": -0.78}, "isotopes_in_r²SCAN": [{"change": "¹³C in place of ¹²C at C#2", "wavenumber_cm⁻¹": 1325, "shift_cm⁻¹": -35.2}, {"change": "¹⁸O in place of ¹⁶O at O#4", "wavenumber_cm⁻¹": 1338, "shift_cm⁻¹": -22.9}], "by_method_cm⁻¹": {"r²SCAN": 1360, "HSE06": 1409, "PBEsol": 1343, "RPBE": 1333}, "methods'_range_as_%_of_their_mean": 5.6}, {"r²SCAN_wavenumber_cm⁻¹": 867, "degeneracy": 1, "lies": "8% above the host's phonon bands", "shares_of_its_kinetic_energy": {"O#4": 0.27, "O#3": 0.27, "Si#1": 0.2, "C#2": 0.16, "O#5": 0.07}, "moves_for_a_longest_of_1": {"Si#1": "-0.38 0.43 -0.30", "C#2": "0.85 -0.24 0.09", "O#3": "0.10 -0.31 -0.94", "O#4": "-0.09 0.16 0.98", "O#5": "0.06 -0.36 0.34", "O#6": "-0.04 -0.10 0.09", "O#7": "0.07 -0.08 -0.04", "O#8": "0.05 -0.01 0.04"}, "changes_of_bonds_with_those_moves": {"C#2–O#3": 0.4, "C#2–O#4": 0.61, "Si#1–C#2": 1.45, "Si#1–O#5": -1.0, "Si#1–O#6": 0.44, "Si#1–O#7": -0.24}, "isotopes_in_r²SCAN": [{"change": "¹³C in place of ¹²C at C#2", "wavenumber_cm⁻¹": 862, "shift_cm⁻¹": -5.4}, {"change": "³⁰Si in place of ²⁸Si at Si#1", "wavenumber_cm⁻¹": 862, "shift_cm⁻¹": -5.4}], "by_method_cm⁻¹": {"r²SCAN": 867, "HSE06": 878, "PBEsol": 841, "RPBE": 848}, "methods'_range_as_%_of_their_mean": 4.3}], "light_atoms_in_r²SCAN": [{"atom": "C#2", "neighbours_Å": {"O#3": 1.256, "O#4": 1.297, "Si#1": 1.855}, "principal_axes": [{"axis": "0.59 -0.57 -0.57", "force_constant_eV/Å²": 69.5, "own_wavenumber_cm⁻¹": 1255, "quartiles_cm⁻¹": [560, 1520, 1520]}, {"axis": "0.52 -0.28 0.81", "force_constant_eV/Å²": 58.3, "own_wavenumber_cm⁻¹": 1149, "quartiles_cm⁻¹": [770, 1360, 1360]}, {"axis": "0.62 0.78 -0.13", "force_constant_eV/Å²": 16.4, "own_wavenumber_cm⁻¹": 609, "quartiles_cm⁻¹": [550, 650, 690]}]}, {"atom": "Si#1", "neighbours_Å": {"O#5": 1.698, "O#6": 1.744, "O#7": 1.778, "O#8": 1.808, "C#2": 1.855}, "principal_axes": [{"axis": "-0.45 0.73 -0.51", "force_constant_eV/Å²": 43.3, "own_wavenumber_cm⁻¹": 648, "quartiles_cm⁻¹": [410, 590, 810]}, {"axis": "0.81 0.11 -0.57", "force_constant_eV/Å²": 30.0, "own_wavenumber_cm⁻¹": 540, "quartiles_cm⁻¹": [290, 530, 670]}, {"axis": "0.37 0.67 0.64", "force_constant_eV/Å²": 22.3, "own_wavenumber_cm⁻¹": 466, "quartiles_cm⁻¹": [300, 440, 560]}]}], "bonds_by_method_Å": {"mean from C#2 to O#3 and O#4": {"r²SCAN": 1.276, "HSE06": 1.27, "PBEsol": 1.281, "RPBE": 1.285}, "mean from Si#1 to O#5 and O#6": {"r²SCAN": 1.721, "HSE06": 1.714, "PBEsol": 1.734, "RPBE": 1.735}}, "host_crystal": {"primitive_cell_Å": ["5.1534 0.0000 -0.0098", "0.0000 5.2249 0.0000", "-0.8617 0.0000 5.2606"], "supercell_matrices": {"72 sites": [[-1, 1, 1], [-1, -1, 1], [1, 0, 2]]}}, "run_times": ["r²SCAN relaxation, force constants and local modes, in VASP, in the small cell (72 atoms): 3,132 s on 16 vCPUs (AMD EPYC).", "HSE06 relaxation and displacements, in VASP, in the small cell (72 atoms): 3,708 s on 32 vCPUs (AMD EPYC).", "PBEsol relaxation and displacements, in VASP, in the small cell (72 atoms): 616 s on 16 vCPUs (AMD EPYC).", "RPBE relaxation and displacements, in VASP, in the small cell (72 atoms): 749 s on 16 vCPUs (AMD EPYC).", "r²SCAN single point at another spin, in VASP, in the small cell (72 atoms): 260 s on 16 vCPUs (AMD EPYC)."]}